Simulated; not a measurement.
{"series": "The size of Hg on a site of Al in crystals with a gap, at the charge 0", "what_changes": "the host", "about": "These values are gathered from the members' own records, and the series may have further members that aren't given here. A pair of members is compared in the methods that have both. The methods disagree on it if two put it in opposite orders, each by more than any stated margin, and it's otherwise too close to tell if one is within that margin. Signs are counted likewise. A percentage is null where the mean size is within the margin. Agreement between methods doesn't show that they're right.", "quantities": [{"quantity": "the relaxation volume, in Å³", "methods_and_checks": ["Plane-wave PAW DFT, from supercells' stresses, with each method on its own lattice. Against measurements, and as a share of their mean size, HSE06 missed the volumes of 12 dopants in Si, Ge, GaAs and diamond by 20% on average, the pressure shifts of 16 levels in Si, Ge, GaAs and InP by 19%, and the traceless dipoles of 6 defects in Si and diamond by 26%, with every clear sign right. Most of those levels' shifts are largely the band's own. No other host was checked, and so no oxide or nitride."], "members": [{"member": "wurtzite AlN", "HSE06": 11.0, "DD-r²SCAN": 11.1, "r²SCAN": 11.1}, {"member": "α-Al2O3", "HSE06": 12.7, "DD-r²SCAN": 12.4, "r²SCAN": 13.1}], "agreement": {"margin": 0.7, "all methods": {"on_each_member's_sign": {"agree": 2, "disagree": 0}, "on_each_pair's_order": {"agree": 1, "disagree": 0}}, "DD-r²SCAN against HSE06": {"on_each_member's_sign": {"agree": 2, "disagree": 0}, "on_each_pair's_order": {"agree": 1, "disagree": 0}, "mean_difference": -0.1, "mean_absolute_difference_as_percent_of_the_mean_size": 1.7, "mean_absolute_difference_in_changes_between_members_as_percent_of_their_mean_size": 23.5}, "r²SCAN against HSE06": {"on_each_member's_sign": {"agree": 2, "disagree": 0}, "on_each_pair's_order": {"agree": 1, "disagree": 0}, "mean_difference": 0.25, "mean_absolute_difference_as_percent_of_the_mean_size": 2.1, "mean_absolute_difference_in_changes_between_members_as_percent_of_their_mean_size": 17.6}}}]}